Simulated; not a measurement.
{"subject": "Segregation of N to the Σ7 (321)[-111] symmetric tilt boundary of Rh (fcc)", "series": ["Guests at the Σ7 (321)[-111] symmetric tilt boundary of Rh (fcc), in which the guest changes", "N at the grain boundaries of Rh (fcc), in which the boundary changes", "N at the Σ7 (321)[-111] symmetric tilt boundary of fcc metals, in which the host changes"], "method": "Plane-wave PAW r²SCAN, at a cutoff of 510 eV, with no spin–orbit coupling, zero-point energy or entropy. The periodic cell has 144 sites and one guest for every 0.81 nm² of the boundary, 8.5 Å from its images. Its size is fixed, and its second boundary, whose atoms are held, is 12.4 Å away. The learned potential PET-MAD proposed forms at the boundary from 62 starts. r²SCAN relaxed 7 of those forms, mostly the likeliest to be lowest. The perfect crystal, in a cell of 108 sites, was searched likewise. The starts had the guest both on sites and in holes, and an atom that it replaces goes to the perfect crystal. A guest beside a vacancy wasn't tried, and a large one may lie lower there. Relaxations ran to 0.015 eV/Å, looser than the program's default, on 5 k-points with a Gaussian smearing of 0.25 eV. Each energy is a single point on 29 k-points, at a smearing of 0.15 eV, with a search for lower electronic states, extrapolated to no smearing. In those the program solves a few k-points and interpolates to the rest, which isn't its default, and the search's trials take a coarser mesh. The other cells' meshes are about as dense. The other methods are such single points on r²SCAN's lowest structures, scaled to their own volume of Rh: PBEsol (480 eV, lengths × 0.9943) and RPBE (480 eV, lengths × 1.0142). Neighbours are an element's atoms up to 1.25 times as far as its nearest. A segregation energy is a form's energy less that of the guest's lowest form in the perfect crystal, so a negative one means that the boundary binds it. Whether the guest would dissolve or precipitate isn't tested.", "known_errors": "In our tests on 14 cases in metals, twice the area moved the lowest segregation energy by 0.04 eV on average (6% of the mean size, and at most 0.20 eV), and the change in the work of separation by 0.05 eV on average (5% of the mean size, and at most 0.39 eV). Harder searches on other potentials found a form over 0.05 eV lower, in the bulk or at the boundary, in none of 40 random cases, and on the faces in 1 of 40.", "lab_check": "This sort missed its lab check, of segregation energies in metals. Differences between guests' enthalpies in one metal were off by 0.43 eV, or 139% of their measured size. The median of three of our higher-energy boundaries stood for a polycrystal. Ours is the lowest site's energy at 0 K, while a measurement is made hot, and averages over many sites.", "clean_boundary": {"method": "r²SCAN", "crystal": "fcc", "sigma": 7, "disorientation_deg": 38.21, "energy_J_m2": 1.349, "excess_volume_A": 0.25, "work_of_separation_J_m2": 4.01, "roomiest_hole_radius_A": 2.13, "roomiest_hole_radius_in_the_bulk_A": 1.9, "repeat_in_coincidence_cells": 1, "found_by": "A search of 1,778 trials on interatomic potentials, ranked by the learned PET-MAD, varied the grains' slide, the boundary's number of atoms and its repeat, at the crystal's composition. r²SCAN relaxed the lowest candidates, and this is the lowest of those that ended soundly, or the simplest that ties with it."}, "in_the_perfect_crystal": [{"form": "interstitial", "r²SCAN": {"nearest_site_of_the_clean_cell_A": 1.9, "guest_to_neighbours_A": {"Rh": [2.0, 2.0, 2.0, 2.0, 2.0, 2.0]}, "guest_Voronoi_volume_A3": 8.0, "largest_move_of_the_host_A": 0.1, "guest_Bader_charge_e": -0.91}}, {"form": "interstitial", "r²SCAN": {"nearest_site_of_the_clean_cell_A": 1.64, "guest_to_neighbours_A": {"Rh": [1.86, 1.86, 1.86, 1.86]}, "guest_Voronoi_volume_A3": 9.7, "largest_move_of_the_host_A": 0.22, "guest_Bader_charge_e": -0.8, "above_the_lowest_eV": 0.11}}], "at_the_boundary": [{"form": "interstitial, 0.9 Å from the plane", "such_places_per_nm2": 7.4, "r²SCAN": {"nearest_site_of_the_clean_cell_A": 1.8, "guest_to_neighbours_A": {"Rh": [1.93, 1.96, 1.96, 1.97, 2.02]}, "guest_Voronoi_volume_A3": 9.6, "largest_move_of_the_host_A": 0.17, "guest_Bader_charge_e": -0.85, "segregation_energy_eV": -0.95}}, {"form": "interstitial, 0.4 Å from the plane", "such_places_per_nm2": 7.4, "r²SCAN": {"nearest_site_of_the_clean_cell_A": 1.74, "guest_to_neighbours_A": {"Rh": [1.94, 1.96, 1.97, 1.99, 2.06]}, "guest_Voronoi_volume_A3": 9.8, "largest_move_of_the_host_A": 0.2, "guest_Bader_charge_e": -0.87, "segregation_energy_eV": -0.86}}, {"form": "interstitial, 0.4 Å from the plane", "such_places_per_nm2": 7.4, "r²SCAN": {"nearest_site_of_the_clean_cell_A": 1.8, "guest_to_neighbours_A": {"Rh": [1.96, 1.99, 2.03, 2.07, 2.07]}, "guest_Voronoi_volume_A3": 9.7, "largest_move_of_the_host_A": 0.19, "guest_Bader_charge_e": -0.86, "segregation_energy_eV": -0.61}}, {"form": "interstitial, 0.1 Å from the plane", "such_places_per_nm2": 7.4, "r²SCAN": {"nearest_site_of_the_clean_cell_A": 1.64, "guest_to_neighbours_A": {"Rh": [1.94, 1.94, 1.96, 2.0, 2.01]}, "guest_Voronoi_volume_A3": 9.7, "largest_move_of_the_host_A": 0.33, "guest_Bader_charge_e": -0.86, "segregation_energy_eV": -0.55}}, {"form": "interstitial, 0.7 Å from the plane", "such_places_per_nm2": 7.4, "r²SCAN": {"nearest_site_of_the_clean_cell_A": 1.75, "guest_to_neighbours_A": {"Rh": [1.89, 2.0, 2.02, 2.03, 2.15]}, "guest_Voronoi_volume_A3": 9.6, "largest_move_of_the_host_A": 0.15, "guest_Bader_charge_e": -0.86, "segregation_energy_eV": -0.5}}, {"form": "interstitial, 1.8 Å from the plane", "such_places_per_nm2": 7.4, "r²SCAN": {"nearest_site_of_the_clean_cell_A": 1.62, "guest_to_neighbours_A": {"Rh": [1.89, 1.9, 1.9, 1.93]}, "guest_Voronoi_volume_A3": 9.6, "largest_move_of_the_host_A": 0.32, "guest_Bader_charge_e": -0.82, "segregation_energy_eV": -0.5}}], "lowest_form": {"segregation_energy_eV": {"r²SCAN": -0.95, "PBEsol": -0.92, "RPBE": -0.85}, "agreement": "The methods agree on the sign. In r²SCAN, PBEsol and RPBE the boundary binds the guest. They span 0.10 eV, or 11% of the largest."}, "cohesion": {"method": "The cell is parted at the weakest cut that was found for the clean boundary (others may be as weak) by 13 Å of vacuum, with a dipole correction, and relaxed. The change in the work of separation is the guest's energy on the faces less that in its lowest form at the boundary (Rice and Wang's measure), so a positive one strengthens it and a negative one embrittles it. This is ideal brittle parting, with no plasticity, and it matters only as far as the guest gathers there. r²SCAN relaxed 3 of the potential's forms on the faces.", "lab_check": "This sort passed its lab check, of the sign of a guest's effect on cohesion in metals. Most of those measurements are loose, and the size of the change is unchecked.", "doubts": ["Some of these results are doubtful; see the notes after them."], "with_the_guest_in_its_lowest_form_on_or_just_under_either_face": {"form": "added, 0.5 Å beyond the outermost plane of a face", "r²SCAN": {"guest_to_neighbours_A": {"Rh": [1.85, 1.86, 1.9]}, "largest_move_of_the_host_A": 0.18, "guest_Bader_charge_e": -0.74, "change_in_work_function_eV": 0.16, "segregation_energy_eV": -2.38}, "change_in_work_of_separation_eV_per_guest": {"r²SCAN": -1.44, "PBEsol": -1.48, "RPBE": -1.48}, "at_this_coverage": {"r²SCAN": {"J_m2": -0.28, "percent_of_the_clean_work": -7.1}}, "agreement": "The methods agree on the sign. In r²SCAN, PBEsol and RPBE it lowers the work of separation of the boundary. They span 0.04 eV, or 3% of the largest."}, "with_the_guest_left_where_that_cut_finds_it": {"form": "added, 0.3 Å beneath the outermost plane of a face", "r²SCAN": {"guest_to_neighbours_A": {"Rh": [1.93, 1.94, 1.95, 1.99]}, "largest_move_of_the_host_A": 0.15, "guest_Bader_charge_e": -0.81, "change_in_work_function_eV": 0.07, "segregation_energy_eV": -2.12}, "change_in_work_of_separation_eV_per_guest": {"r²SCAN": -1.18, "PBEsol": -1.26, "RPBE": -1.18}, "at_this_coverage": {"r²SCAN": {"J_m2": -0.23, "percent_of_the_clean_work": -5.8}}, "agreement": "The methods agree on the sign. In r²SCAN, PBEsol and RPBE it lowers the work of this parting, which isn't the easiest. They span 0.08 eV, or 6% of the largest."}, "notes_on_the_results": {"doubts": ["In r²SCAN, on the faces, the cell without the guest is magnetic, which may be an artefact."]}}, "structure": {"about": "The lowest form at the boundary, relaxed in r²SCAN, in Å, from the guest outwards. The boundary is normal to z.", "cell": [[8.777, -4.105, 0.0], [2.194, 8.21, 0.0], [0.0, 0.0, 24.875]], "atoms": "N 0.00 0.00 0.00; Rh -1.14 1.22 -0.97; Rh 1.17 -0.34 -1.53; Rh -0.06 -0.13 1.95; Rh -1.12 -1.54 -0.50; Rh 1.26 1.51 0.48; Rh -2.15 1.44 1.51; Rh 0.11 -2.69 1.51; Rh 3.25 -0.17 0.09; Rh -1.10 -0.61 -3.06; Rh 1.15 -2.97 -0.95; Rh 1.14 2.37 -2.04; Rh -3.41 -0.18 0.11; Rh 2.24 -1.42 2.34; Rh 0.01 2.70 2.36; Rh 2.25 1.17 2.89; Rh -2.20 -0.32 3.41; Rh 1.02 3.97 0.06; Rh -3.27 0.87 -2.49; Rh -1.08 2.04 -3.52; Rh -3.23 -2.67 0.42; Rh -1.08 3.79 -1.50; Rh 1.11 -2.07 -3.51; Rh 3.32 0.87 -2.48; Rh 1.10 0.59 -4.05; Rh -1.07 -3.24 -2.51; Rh -3.29 -1.77 -2.02; Rh -3.27 2.70 -0.42; Rh 3.33 -1.78 -2.01; Rh 3.33 2.69 -0.44; Rh 0.01 -1.78 3.93; Rh 3.39 -2.66 0.43; Rh 0.02 0.88 4.40; Rh -2.15 -2.93 2.85; Rh -2.30 3.93 1.82; Rh 4.48 1.45 1.49; Rh -2.18 2.35 3.92; Rh 2.11 -4.28 1.82; Rh -4.36 -1.42 2.34; Rh -4.36 1.16 2.87; Rh 2.21 -0.60 4.90; Rh 4.40 -0.32 3.39; Rh 0.01 -4.43 3.40; Rh -3.27 3.50 -3.00; Rh -1.08 -2.36 -5.03; Rh -3.29 -0.88 -4.54; Rh 3.30 -0.88 -4.53; Rh -1.09 0.27 -5.56; Rh 1.11 3.22 -4.55; Rh 1.12 -4.71 -3.01; Rh 3.31 -4.42 -1.49; Rh 2.21 -3.24 4.38; Rh 0.01 3.51 4.91; Rh 2.20 2.04 5.41; Rh -2.18 -2.07 5.41; Rh -3.27 1.76 -5.02; Rh 1.11 -1.20 -6.04; Rh 3.31 1.75 -5.02; Rh -3.26 5.28 -0.96; Rh -1.09 4.68 -4.04; Rh 3.30 -3.53 -4.03; Rh 4.41 2.34 3.91; Rh -2.19 0.58 5.94; Rh 0.01 -0.88 6.44; Rh -4.38 -0.60 4.91; Rh -1.08 2.91 -6.04; Rh 1.11 1.45 -6.55; Rh 1.11 -3.83 -5.55; Rh 0.01 -3.54 5.94; Rh -2.17 4.98 4.37; Rh 0.02 1.76 6.93; Rh -4.38 2.04 5.41; Rh 4.40 0.58 5.93; Rh -2.19 3.22 6.43; Rh 2.21 -2.35 6.91; Rh 2.20 0.27 7.45; Rh -3.28 -2.66 -6.54; Rh -3.28 -0.01 -7.06; Rh -1.09 -1.48 -7.57; Rh 3.31 -2.66 -6.53; Rh 3.30 -0.02 -7.06; Rh -3.28 6.14 -3.51; Rh -3.29 4.38 -5.55; Rh 1.11 4.09 -7.06; Rh -1.10 1.15 -8.10; Rh -2.18 -1.20 7.93; Rh 2.20 -4.99 6.43; Rh -4.37 -2.35 6.91; Rh 1.10 -0.32 -8.55; Rh 0.00 4.38 7.45; Rh -4.38 0.27 7.45; Rh -3.28 2.63 -7.56; Rh 3.30 2.62 -7.57; Rh 1.10 -2.95 -8.09; Rh 3.31 -5.30 -6.04; Rh 2.21 2.90 7.94; Rh -2.18 1.45 8.43; Rh 0.01 -2.66 8.44; Rh 0.01 -0.01 8.96; Rh 4.40 -1.20 7.93; Rh -1.10 3.79 -8.55; Rh 1.11 2.34 -9.08; Rh 4.40 1.45 8.43; Rh -3.28 -1.76 -9.08; Rh 3.31 -1.76 -9.07; Rh 0.01 2.63 9.47; Rh 2.20 -1.48 9.46; Rh -2.18 4.09 8.96; Rh 2.21 -4.12 8.96; Rh 3.27 0.86 -9.59; Rh 3.29 -4.42 -8.55; Rh -3.32 0.86 -9.59; Rh -1.12 -3.25 -9.59; Rh -1.10 -0.67 -10.11; Rh -3.29 5.26 -8.09; Rh 2.19 1.15 9.99; Rh -4.38 -1.48 9.46; Rh -2.20 -2.95 9.99; Rh -2.20 -0.32 10.44; Rh 1.21 -1.91 -10.64; Rh -0.98 2.20 -10.64; Rh -4.39 1.15 9.98; Rh 1.03 0.58 -10.97; Rh 0.01 -1.76 10.97; Rh -3.29 3.44 -10.11; Rh 1.10 -4.77 -10.11; Rh 4.39 -0.32 10.45; Rh 0.00 -4.42 10.45; Rh -2.18 2.35 10.97; Rh -0.03 0.86 11.48; Rh 3.22 -3.53 -10.97; Rh -1.17 4.68 -10.97; Rh 4.40 2.34 10.97; Rh -5.37 -1.91 -10.64; Rh 2.17 -3.25 11.48; Rh 2.19 -0.66 12.01; Rh -2.26 0.58 -12.02; Rh 0.00 3.44 12.01; Rh -0.07 -3.53 -12.02; Rh -2.08 -1.91 -12.34; Rh -2.22 4.96 11.48; Rh 2.31 2.20 -12.34; Rh 4.32 0.58 -12.02; Rh -4.39 -0.66 12.01; Rh -4.27 2.20 -12.34"}, "run_times": ["relaxations with the learned potential PET-MAD, which propose the guest's sites, 3 runs (108 to 144 atoms): 52 to 433 s each on 16 vCPUs (AMD EPYC, Intel Xeon).", "r²SCAN relaxation, 4 runs (108 to 109 atoms): 135 to 233 s each on 8 vCPUs (AMD EPYC).", "r²SCAN single point, with a search for lower electronic states, in the DFT code, 15 runs (108 to 145 atoms): 35 to 134 s each on one H200.", "PBEsol stresses of the perfect crystal, for its lattice, in the DFT code (1 atoms): 6 s on 16 vCPUs (AMD EPYC).", "PBEsol single point, with a search for lower electronic states, in the DFT code, 2 runs (108 to 109 atoms): 24 to 25 s each on one H100.", "RPBE stresses of the perfect crystal, for its lattice, in the DFT code (1 atoms): 5 s on 16 vCPUs (AMD EPYC).", "RPBE single point, with a search for lower electronic states, in the DFT code, 7 runs (108 to 145 atoms): 23 to 59 s each on one H200.", "r²SCAN relaxation, 9 runs (144 to 145 atoms): 289 to 688 s each on 16 vCPUs (AMD EPYC, Intel Xeon).", "r²SCAN single point, with a search for lower electronic states, in the DFT code (144 atoms): 1,596 s on 16 vCPUs (AMD EPYC).", "r²SCAN relaxation, 9 runs (144 to 145 atoms): 13 to 38 s each on one H200.", "PBEsol single point, with a search for lower electronic states, in the DFT code, 5 runs (144 to 145 atoms): 27 to 48 s each on one H200.", "r²SCAN relaxation, in which at least one calculation stopped for want of memory, 3 runs: 1,131 to 1,494 s each on 16 vCPUs (AMD EPYC)."]}